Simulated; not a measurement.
{"material": "P6₃/m Ba₄Ta₂O₉(0001) on Pn-3m Cu₂O(111)", "family": "junctions of semiconductors and insulators", "design": {"substrate": "Cu2O", "film": "Ba4Ta2O9", "fit": 1}, "method": "One abrupt interface between two stoichiometric slabs in vacuum, at 0 K, with the film strained to the substrate. Indices are on the axes of each space group's standard setting. Each crystal was relaxed beforehand in r²SCAN+rVV10 in VASP. The learned potential PET-MAD ranked its faces and endings, and with D3 chose the arrangement, and but for magnetic metals and some other magnets set the film's thinning and inner displacements and each slab's far face, which DFT holds as they are. r²SCAN+rVV10 in our DFT code (PAW, 480 eV, dipole correction) relaxed up to 6 Å on each side of the interface, and the same atoms of each slab alone, for up to three pairs of endings. The values are those of the pair with the highest work of separation less the cost of its two cuts, which is the potential's less what the bare slabs gain in DFT. Band edges are those of the unstrained bulk crystals in HSE06, plus any spin–orbit shift from r²SCAN in VASP, lined up by the atoms' potentials in each slab's middle, and followed to the interface along any field there.", "check_against_measurements": {"summary": "The valence offsets were compared with published measurements on 103 pairs, whatever face was measured, and the conduction offsets on 40, many of them derived from measured gaps. They were 0.91 and 0.93 eV off (root mean square). Half of the valence offsets were within 0.38 eV, but 19 missed by over 1 eV, and the worst by 3.9 eV. Sorted afterwards, those with a face that is said to be made neutral by a partly filled plane, or with a warning of a field, did no better than predicting no change, and those with a gap of over 6 eV were about 1.2 eV off. The work and the dipole are unchecked. About a fifth of the library was added after this comparison: most of its magnets, ordered alloys and semimetals, every crystal of over 24 atoms, and those with Pr, Nd or a noble gas.", "properties": {"valence offset": {"bar": "missed, with a mean error in a change of 0.92 eV, against a bar of 0.35 and 1.76 for predicting no change", "least_change_taken_as_resolved": "0.95 eV"}, "conduction offset": {"bar": "missed, with a mean error in a change of 0.70 eV, against a bar of 0.35 and 1.42 for predicting no change", "least_change_taken_as_resolved": "0.95 eV"}}}, "warnings": ["Only those faces of Ba₄Ta₂O₉ that have small cells were tried, so it may have one of lower energy.", "Nothing tests how far the two crystals would react in time, or whether this interface could be grown. Other faces, endings or oxygen contents can give very different values."], "caution": "Some of these results are doubtful; see the notes after them.", "substrate": {"formula": "Cu2O", "space_group": "Pn-3m", "lattice_lengths_A": [4.24, 4.24, 4.24], "face": "(111)", "cells_in_the_ending": 1, "outer_planes_before_relaxing": "O, Cu₄ at 0.6 Å, O at 1.2 Å, O at 2.4 Å", "on_the_relaxed_bare_face": "each element's outermost atom lies at a depth of 0.0 Å for O and 0.6 Å for Cu", "hse06_gap_eV": 1.95, "r2scan_rvv10_gap_without_spin_orbit_coupling_eV": 0.79, "spin_orbit_coupling_included": true, "bare_ionisation_energy_eV": 5.68, "bare_electron_affinity_eV": 3.72}, "film": {"formula": "Ba4Ta2O9", "space_group": "P6_3/m", "lattice_lengths_A": [6.069, 6.069, 16.417], "face": "(0001)", "cells_in_the_ending": 2, "outer_planes_before_relaxing": "Ba, O₆ at 1.8 Å, Ba₂ at 2.2 Å, Ta₂ at 2.6 Å", "on_the_relaxed_bare_face": "each element's outermost atom lies at a depth of 0.0 Å for Ba, 1.3 Å for O and 2.4 Å for Ta", "note": "The lattice lengths are the unstrained crystal's, and the bare levels the strained film's.", "hse06_gap_eV": 5.6, "r2scan_rvv10_gap_without_spin_orbit_coupling_eV": 4.56, "spin_orbit_coupling_included": true, "bare_ionisation_energy_eV": 4.18, "bare_electron_affinity_eV": -1.42}, "fit": "2 cells of Ba₄Ta₂O₉(0001) on 2 of Cu₂O(111), with [11-20] along [10-1], in 62.3 Å² and 198 atoms; the film is strained by −1.2% and −1.2% in the plane and +1.3% along its normal", "values": {"valence_offset_eV": -1.74, "conduction_offset_eV": 1.91, "work_of_separation_J_per_m2": 1.47, "shortest_distance_across_A": 1.89, "interface_dipole_eV": -3.23, "alignment": "straddling (type I), with the lower conduction edge in Cu₂O and the higher valence edge in Cu₂O"}, "standard_errors": {}, "definitions": {"valence_offset_eV": "The film's valence edge less the substrate's.", "conduction_offset_eV": "The film's conduction edge less the substrate's.", "work_of_separation_J_per_m2": "The energy to part the interface into two relaxed slabs, with the film still strained.", "shortest_distance_across_A": "The shortest distance between an atom of the substrate and one of the film.", "interface_dipole_eV": "How far joining raises the film's levels against the substrate's, from where a common vacuum level puts them."}, "search": ["the learned potential PET-MAD, with D3's dispersion, relaxed 32 placings, and has a work of separation of 1.52 J/m² for this one", "Cu₂O ends, before relaxing and in one cell of its face, in O, Cu₄ at 0.6 Å, O at 1.2 Å, O at 2.4 Å", "Ba₄Ta₂O₉(0001) is made neutral by a partly filled outer plane, and ends, before relaxing and in 2 cells of its face, in Ba, O₆ at 1.8 Å, Ba₂ at 2.2 Å, Ta₂ at 2.6 Å"], "other_endings": [], "bonding": "shortest distance across 1.89 Å (O–Cu, the film's atom first); contacts within 1.17 times their covalent radii and 0.7 Å of both atoms' shortest: O–Cu 4.8 per nm² at 1.89–1.92 Å, Ba–O 6.4 per nm² at 2.64–2.99 Å, Ba–Cu 8.0 per nm² at 3.02–3.37 Å", "structure": {"cell_A": [[5.996, 0.0, 0.0], [0.0, 10.385, 0.0], [0.0, 0.0, 60.48]], "symbols": "O Cu Cu Cu Cu O O Cu Cu Cu Cu O O Cu Cu Cu Cu O O Cu Cu Cu Cu O O Cu Cu Cu Cu O O Cu Cu Cu Cu O O Cu Cu Cu Cu O O Cu Cu Cu Cu O O Cu Cu Cu Cu O O Cu Cu Cu Cu O O Cu Cu Cu Cu O O Cu Cu Cu Cu O O Cu Cu Cu Cu O O Cu Cu Cu Cu O O Cu Cu Cu Cu O O Cu Cu Cu Cu O O Cu Cu Cu Cu O O Cu Cu Cu Cu O Ba O O O O O O Ba Ba Ta Ta Ba O O O Ba O O O Ta Ta Ba Ba O O O O O O Ba Ba O O O O O O Ba Ba Ta Ta Ba O O O Ba O O O Ta Ta Ba Ba O O O O O O Ba Ba O O O O O O Ba Ba Ta Ta Ba O O O Ba O O O Ta Ta Ba Ba O O O O O O Ba", "substrate_atoms": 108, "positions_from_the_learned_potential_A": [[3.0, 1.24, 7.47], [0.07, 2.38, 8.35], [4.49, 0.47, 8.14], [1.52, 0.44, 8.12], [2.97, 2.92, 8.13], [6.0, 9.9, 8.62], [5.98, 3.45, 9.91], [0.0, 10.16, 10.46], [1.47, 2.62, 10.58], [4.5, 2.6, 10.58], [2.99, 10.37, 10.49], [2.99, 1.71, 11.1], [0.0, 0.0, 12.3], [3.0, 1.73, 12.91], [4.5, 4.33, 12.91], [1.5, 4.33, 12.91], [6.0, 1.73, 12.91], [6.0, 3.46, 13.52], [3.0, 1.73, 14.74], [6.0, 3.46, 15.36], [4.5, 0.87, 15.36], [1.5, 0.87, 15.36], [3.0, 3.46, 15.36], [0.0, 0.0, 15.97], [0.0, 3.46, 17.19], [0.0, 0.0, 17.8], [1.5, 2.6, 17.8], [4.5, 2.6, 17.8], [3.0, -0.0, 17.8], [3.0, 1.73, 18.42], [0.0, 0.0, 19.64], [3.0, 1.73, 20.25], [4.5, 4.33, 20.25], [1.5, 4.33, 20.25], [0.0, 1.73, 20.25], [0.0, 3.46, 20.86], [3.0, 1.73, 22.09], [0.0, 3.46, 22.7], [4.5, 0.87, 22.7], [1.5, 0.87, 22.7], [3.0, 3.46, 22.7], [0.0, 10.38, 23.25], [0.01, 3.54, 24.53], [5.99, 0.03, 25.07], [1.55, 2.61, 25.08], [4.48, 2.61, 25.07], [2.99, 10.37, 25.03], [3.01, 1.7, 25.71], [5.95, 0.04, 26.89], [1.44, 4.35, 27.37], [4.65, 4.38, 27.41], [0.17, 5.55, 29.21], [0.03, 1.87, 27.06], [0.05, 3.39, 28.08], [0.0, 6.44, 7.47], [3.06, 7.57, 8.35], [1.49, 5.67, 8.14], [4.52, 5.64, 8.12], [5.97, 8.12, 8.13], [3.0, 4.71, 8.62], [2.98, 8.65, 9.91], [3.0, 4.97, 10.46], [4.47, 7.81, 10.58], [1.5, 7.8, 10.58], [5.99, 5.18, 10.49], [5.98, 6.91, 11.1], [3.0, 5.19, 12.3], [0.0, 6.92, 12.91], [1.5, 9.52, 12.91], [4.5, 9.52, 12.91], [3.0, 6.92, 12.91], [3.0, 8.65, 13.52], [0.0, 6.92, 14.74], [3.0, 8.65, 15.36], [1.5, 6.06, 15.36], [4.5, 6.06, 15.36], [6.0, 8.65, 15.36], [3.0, 5.19, 15.97], [3.0, 8.65, 17.19], [3.0, 5.19, 17.8], [4.5, 7.79, 17.8], [1.5, 7.79, 17.8], [0.0, 5.19, 17.8], [0.0, 6.92, 18.42], [3.0, 5.19, 19.64], [0.0, 6.92, 20.25], [1.5, 9.52, 20.25], [4.5, 9.52, 20.25], [3.0, 6.92, 20.25], [3.0, 8.65, 20.86], [0.0, 6.92, 22.09], [3.0, 8.65, 22.7], [1.5, 6.06, 22.7], [4.5, 6.06, 22.7], [0.0, 8.65, 22.7], [3.0, 5.19, 23.31], [2.98, 8.57, 24.51], [3.02, 5.18, 25.14], [4.51, 7.68, 25.14], [1.45, 7.71, 25.17], [0.02, 5.26, 25.27], [5.98, 6.96, 26.05], [3.04, 5.18, 26.98], [5.92, 7.51, 27.93], [1.44, 9.35, 27.14], [4.46, 9.32, 27.07], [3.0, 6.99, 27.29], [2.96, 8.7, 27.93], [0.06, 6.12, 53.01], [4.8, 4.83, 51.47], [2.01, 5.66, 51.67], [2.66, 2.83, 51.46], [1.56, 10.18, 51.44], [4.69, 0.24, 51.4], [5.7, 7.88, 51.49], [3.03, 8.05, 51.03], [0.08, 2.5, 51.16], [3.09, 4.42, 50.64], [0.01, 9.59, 50.62], [0.03, 6.15, 49.06], [1.62, 3.94, 49.19], [3.31, 5.96, 49.15], [4.23, 3.46, 49.14], [3.04, 0.97, 49.28], [4.59, 9.02, 49.1], [0.26, 0.74, 49.14], [1.22, 8.61, 49.12], [3.03, 4.43, 47.65], [0.03, 9.62, 47.65], [3.03, 7.89, 47.19], [0.03, 2.7, 47.19], [2.64, 2.81, 46.78], [4.65, 4.92, 46.81], [1.79, 5.57, 46.8], [5.64, 8.0, 46.78], [1.65, 10.11, 46.81], [4.79, 0.38, 46.8], [0.03, 6.16, 44.98], [3.03, 0.97, 44.98], [3.42, 9.51, 43.18], [1.41, 7.41, 43.16], [4.26, 6.75, 43.17], [0.42, 4.31, 43.18], [4.41, 2.21, 43.16], [1.26, 1.55, 43.17], [3.03, 4.43, 42.77], [0.03, 9.62, 42.77], [3.03, 7.88, 42.31], [0.03, 2.69, 42.31], [0.03, 6.16, 40.82], [4.47, 8.42, 40.82], [2.77, 6.37, 40.82], [1.85, 8.88, 40.82], [3.03, 0.96, 40.82], [1.47, 3.23, 40.82], [5.77, 1.17, 40.82], [4.85, 3.68, 40.82], [3.03, 7.89, 39.33], [0.03, 2.7, 39.33], [3.03, 4.43, 38.87], [0.03, 9.62, 38.87], [1.41, 7.41, 38.48], [4.26, 6.75, 38.48], [3.42, 9.51, 38.47], [4.41, 2.22, 38.48], [1.26, 1.55, 38.48], [0.42, 4.32, 38.47], [0.04, 6.16, 36.66], [3.03, 0.97, 36.66], [4.65, 4.92, 34.84], [1.8, 5.57, 34.84], [2.64, 2.81, 34.87], [1.65, 10.11, 34.84], [4.79, 0.38, 34.84], [5.64, 8.01, 34.87], [3.03, 7.89, 34.46], [0.04, 2.7, 34.46], [3.03, 4.43, 34.02], [0.04, 9.64, 33.97], [0.04, 6.19, 32.58], [1.6, 3.92, 32.53], [3.27, 5.99, 32.57], [4.23, 3.51, 32.51], [3.04, 0.97, 32.47], [4.65, 9.01, 32.43], [0.25, 0.76, 32.53], [1.23, 8.68, 32.42], [3.05, 4.54, 31.08], [0.05, 9.66, 30.95], [3.05, 7.96, 30.45], [0.05, 2.71, 30.63], [2.75, 2.9, 30.21], [4.61, 5.19, 30.26], [1.74, 5.65, 30.27], [5.86, 8.15, 29.76], [1.59, 0.06, 30.22], [4.7, 0.39, 30.23], [3.06, 1.26, 28.41]], "relaxed_positions_A": [[3.0, 1.24, 7.47], [0.07, 2.38, 8.35], [4.49, 0.47, 8.14], [1.52, 0.44, 8.12], [2.97, 2.92, 8.13], [6.0, 9.9, 8.62], [5.98, 3.45, 9.91], [0.0, 10.16, 10.46], [1.47, 2.62, 10.58], [4.5, 2.6, 10.58], [2.99, 10.37, 10.49], [2.99, 1.71, 11.1], [0.0, 0.0, 12.3], [3.0, 1.73, 12.91], [4.5, 4.33, 12.91], [1.5, 4.33, 12.91], [6.0, 1.73, 12.91], [6.0, 3.46, 13.52], [3.0, 1.73, 14.74], [6.0, 3.46, 15.36], [4.5, 0.87, 15.36], [1.5, 0.87, 15.36], [3.0, 3.46, 15.36], [0.0, 0.0, 15.97], [0.0, 3.46, 17.19], [0.0, 0.0, 17.8], [1.5, 2.6, 17.8], [4.5, 2.6, 17.8], [3.0, 0.0, 17.8], [3.0, 1.73, 18.42], [0.0, 0.0, 19.64], [3.0, 1.73, 20.25], [4.5, 4.33, 20.25], [1.5, 4.33, 20.25], [0.0, 1.73, 20.25], [0.0, 3.46, 20.86], [3.0, 1.73, 22.09], [0.0, 3.46, 22.7], [4.5, 0.87, 22.7], [1.5, 0.87, 22.7], [3.0, 3.46, 22.7], [0.0, 10.38, 23.25], [0.01, 3.55, 24.53], [5.98, 0.02, 25.06], [1.55, 2.62, 25.07], [4.48, 2.62, 25.07], [2.99, 10.37, 25.03], [3.01, 1.7, 25.71], [5.95, 0.04, 26.89], [1.45, 4.37, 27.42], [4.65, 4.4, 27.44], [0.18, 5.57, 29.23], [0.03, 1.87, 27.08], [0.05, 3.39, 28.07], [0.0, 6.44, 7.47], [3.06, 7.57, 8.35], [1.49, 5.67, 8.14], [4.52, 5.64, 8.12], [5.97, 8.12, 8.13], [3.0, 4.71, 8.62], [2.98, 8.65, 9.91], [3.0, 4.97, 10.46], [4.47, 7.81, 10.58], [1.5, 7.8, 10.58], [5.99, 5.18, 10.49], [5.98, 6.91, 11.1], [3.0, 5.19, 12.3], [0.0, 6.92, 12.91], [1.5, 9.52, 12.91], [4.5, 9.52, 12.91], [3.0, 6.92, 12.91], [3.0, 8.65, 13.52], [0.0, 6.92, 14.74], [3.0, 8.65, 15.36], [1.5, 6.06, 15.36], [4.5, 6.06, 15.36], [6.0, 8.65, 15.36], [3.0, 5.19, 15.97], [3.0, 8.65, 17.19], [3.0, 5.19, 17.8], [4.5, 7.79, 17.8], [1.5, 7.79, 17.8], [0.0, 5.19, 17.8], [0.0, 6.92, 18.42], [3.0, 5.19, 19.64], [0.0, 6.92, 20.25], [1.5, 9.52, 20.25], [4.5, 9.52, 20.25], [3.0, 6.92, 20.25], [3.0, 8.65, 20.86], [0.0, 6.92, 22.09], [3.0, 8.65, 22.7], [1.5, 6.06, 22.7], [4.5, 6.06, 22.7], [0.0, 8.65, 22.7], [3.0, 5.2, 23.3], [2.98, 8.56, 24.51], [3.02, 5.19, 25.14], [4.52, 7.68, 25.14], [1.45, 7.7, 25.16], [0.01, 5.27, 25.27], [5.98, 6.96, 26.06], [3.05, 5.17, 26.98], [5.91, 7.52, 27.95], [1.43, 9.36, 27.16], [4.47, 9.33, 27.08], [2.99, 6.98, 27.3], [2.96, 8.7, 27.91], [0.06, 6.12, 53.02], [4.8, 4.83, 51.48], [2.01, 5.66, 51.68], [2.66, 2.83, 51.46], [1.56, 10.18, 51.44], [4.69, 0.23, 51.4], [5.71, 7.88, 51.5], [3.03, 8.05, 51.04], [0.08, 2.5, 51.17], [3.09, 4.42, 50.65], [0.01, 9.59, 50.63], [0.03, 6.15, 49.07], [1.62, 3.94, 49.19], [3.31, 5.96, 49.16], [4.23, 3.46, 49.15], [3.04, 0.97, 49.28], [4.59, 9.01, 49.11], [0.26, 0.74, 49.15], [1.22, 8.61, 49.13], [3.03, 4.43, 47.66], [0.04, 9.62, 47.66], [3.03, 7.89, 47.2], [0.03, 2.7, 47.2], [2.65, 2.81, 46.78], [4.65, 4.91, 46.81], [1.8, 5.57, 46.81], [5.64, 8.0, 46.78], [1.65, 10.11, 46.81], [4.79, 0.38, 46.81], [0.03, 6.16, 44.99], [3.03, 0.97, 44.99], [3.42, 9.51, 43.19], [1.41, 7.4, 43.17], [4.26, 6.75, 43.18], [0.42, 4.31, 43.19], [4.41, 2.21, 43.17], [1.26, 1.55, 43.18], [3.03, 4.43, 42.78], [0.03, 9.62, 42.78], [3.03, 7.88, 42.32], [0.03, 2.69, 42.32], [0.03, 6.16, 40.83], [4.47, 8.42, 40.83], [2.77, 6.37, 40.83], [1.85, 8.87, 40.83], [3.03, 0.96, 40.83], [1.48, 3.23, 40.83], [5.77, 1.17, 40.83], [4.85, 3.68, 40.83], [3.03, 7.89, 39.34], [0.03, 2.69, 39.34], [3.03, 4.43, 38.88], [0.03, 9.62, 38.88], [1.41, 7.41, 38.49], [4.26, 6.75, 38.48], [3.42, 9.51, 38.47], [4.41, 2.22, 38.49], [1.27, 1.55, 38.48], [0.42, 4.32, 38.47], [0.04, 6.16, 36.67], [3.03, 0.97, 36.67], [4.65, 4.92, 34.85], [1.8, 5.57, 34.85], [2.65, 2.81, 34.88], [1.65, 10.11, 34.85], [4.79, 0.38, 34.85], [5.64, 8.0, 34.88], [3.03, 7.89, 34.46], [0.04, 2.7, 34.46], [3.03, 4.43, 34.02], [0.04, 9.64, 33.98], [0.04, 6.19, 32.59], [1.6, 3.92, 32.54], [3.28, 5.99, 32.58], [4.23, 3.5, 32.53], [3.04, 0.98, 32.49], [4.66, 9.01, 32.44], [0.25, 0.76, 32.54], [1.23, 8.68, 32.43], [3.05, 4.54, 31.09], [0.05, 9.65, 30.95], [3.05, 7.96, 30.45], [0.05, 2.7, 30.64], [2.75, 2.9, 30.22], [4.61, 5.18, 30.25], [1.75, 5.66, 30.28], [5.86, 8.14, 29.76], [1.59, 0.05, 30.23], [4.7, 0.39, 30.24], [3.06, 1.25, 28.42]], "largest_force_eV_per_A": 0.021}, "notes_on_the_results": {"warnings": ["Ba₄Ta₂O₉'s bare levels, and so the dipole, are those of its partly filled plane, and may be far from a real surface's. So may the line-up, where the crystals hardly bond.", "The joined cell has rearranged, moving an atom of Cu in Cu₂O by 3.1 Å, and another search could end elsewhere.", "The crystals have begun to react or mix, and the values include that. These atoms have lost at least half of their shortest bonds to their own crystal, and are bonded to the other: 1 Cu of Cu₂O (from O to O)."]}, "run_times": ["structure search with the learned potential PET-MAD and D3 (198 atoms): 696 s on 16 vCPUs (AMD EPYC).", "r²SCAN+rVV10 potentials and edges of a bulk crystal in our DFT code, 2 runs (6 to 30 atoms): 6 to 9 s each on 16 vCPUs (AMD EPYC).", "HSE06 band edges of a bulk crystal in our DFT code (6 atoms): 9 s on 16 vCPUs (AMD EPYC).", "HSE06 band edges of a bulk crystal in our DFT code (30 atoms): 21 s on 60 vCPUs (AMD EPYC).", "r²SCAN+rVV10 relaxation of a slab in our DFT code, 3 runs (90 to 198 atoms): 76 to 1,993 s each on 16 vCPUs (AMD EPYC).", "r²SCAN+rVV10 single point of a slab in our DFT code, 3 runs (90 to 198 atoms): 97 to 1,038 s each on 16 vCPUs (AMD EPYC, Intel Xeon)."]}